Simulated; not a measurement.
{"material": "amorphous Si₁₆Ge₁₃Se₇₁", "family": "chalcogenide glasses", "design": {"Ge": 13, "As": 0, "Sb": 0, "Si": 16, "Ga": 0, "chalcogens": {"Se": 100}}, "nominal_atomic_percent": {"Si": 16, "Ge": 13, "Se": 71.0}, "method": "One small cell of this glass, which a learned potential quenched from the melt. r²SCAN-D3 in the DFT code relaxed the atoms without spin, in a cell whose volume the potential had set, and HSE06 was run on the result. A gap lies between a cell's highest filled and lowest empty levels at Γ. The gap without tail states leaves about four orbitals per hundred atoms out of each band. The formation energy is from the elements' crystals, with no correction. The quench is many orders of magnitude faster than any real melt's, and the glass has no hydrogen or pores, so a deposited film may be denser or lighter. This composition may crystallise or unmix when it is really melted. In tests r²SCAN-D3 lowered the potential's resting cells by 20 to 75 meV/atom, so the potential's structures are approximate.", "check_against_measurements": "None of these values has been checked against measurements.", "atoms_in_the_cell": {"Ge": 11, "Se": 58, "Si": 13}, "shows_crystalline_order": false, "formation_energy_ev_per_atom": -0.251, "r2scan_gap_ev": 0.851, "r2scan_gap_without_tail_states_ev": 1.74, "hse06_gap_ev": 1.415, "hse06_gap_without_tail_states_ev": 2.348, "relaxation": {"converged": true, "steps": 30, "energy_change_ev": -1.937, "largest_force_left_ev_per_angstrom": 0.05}, "structure_from_the_learned_potential": {"cubic_cell_side_angstrom": 14.077, "positions_angstrom": {"Ge": [[1.538, 2.484, 1.311], [8.618, 7.004, 4.551], [1.737, 7.832, 4.381], [0.443, 12.717, 6.405], [11.774, 8.644, 11.096], [11.47, 2.684, 10.262], [4.781, 4.973, 9.127], [12.61, 7.706, 4.568], [9.385, 1.162, 1.781], [11.31, 5.733, 5.527], [14.009, 3.849, 12.566]], "Se": [[11.691, 3.337, 5.334], [4.656, 6.999, 13.583], [3.144, 6.706, 9.091], [10.164, 5.914, 3.175], [2.952, 5.892, 5.084], [10.798, 2.75, 0.812], [2.041, 2.682, 3.636], [10.065, 7.036, 10.716], [7.989, 0.707, 14.028], [11.933, 4.537, 11.679], [12.669, 5.743, 7.693], [3.22, 9.542, 3.642], [11.289, 9.564, 3.706], [2.593, 12.846, 13.219], [5.511, 8.429, 6.804], [12.864, 12.371, 8.288], [13.962, 4.122, 0.84], [10.274, 10.482, 11.203], [4.244, 2.913, 10.271], [5.467, 4.418, 6.893], [13.006, 8.143, 13.055], [1.67, 5.258, 11.783], [10.743, 0.876, 11.576], [13.174, 2.137, 8.694], [10.498, 13.369, 2.669], [8.641, 3.984, 12.097], [5.118, 1.19, 5.612], [4.823, 11.994, 6.879], [0.232, 8.659, 6.014], [8.007, 14.023, 7.66], [2.578, 12.983, 4.091], [4.694, 10.129, 0.33], [6.25, 5.561, 0.455], [8.277, 1.906, 3.716], [9.139, 9.356, 4.622], [4.266, 12.404, 0.724], [13.861, 11.6, 11.616], [13.175, 8.724, 9.197], [0.494, 0.355, 1.461], [3.688, 12.652, 11.164], [0.892, 1.805, 11.844], [3.55, 2.815, 0.009], [13.365, 0.409, 5.071], [2.808, 7.036, 0.992], [2.362, 8.862, 11.894], [10.03, 13.908, 6.397], [6.579, 6.349, 9.88], [6.373, 6.51, 3.852], [5.357, 9.8, 10.185], [1.96, 0.286, 7.531], [9.186, 6.168, 6.66], [8.58, 8.911, 10.637], [6.397, 3.838, 12.934], [0.1, 7.092, 2.832], [7.352, 12.415, 4.341], [0.891, 10.435, 0.923], [2.053, 10.525, 8.556], [9.888, 3.404, 8.679]], "Si": [[11.875, 3.643, 7.564], [2.703, 3.233, 11.961], [9.052, 13.925, 4.331], [3.199, 10.493, 10.524], [2.832, 9.304, 1.398], [6.399, 13.449, 6.125], [9.522, 2.101, 13.095], [5.104, 7.873, 8.995], [5.098, 6.406, 5.775], [14.035, 10.833, 9.456], [3.527, 13.702, 6.072], [1.067, 0.609, 3.668], [0.506, 9.793, 12.826]]}}, "structure_relaxed_by_dft": {"cubic_cell_side_angstrom": 14.077, "positions_angstrom": {"Ge": [[1.517, 2.352, 1.417], [8.296, 6.831, 4.338], [1.484, 7.851, 4.499], [0.431, 13.546, 6.787], [12.011, 8.824, 10.843], [11.319, 2.734, 10.206], [4.686, 4.979, 9.36], [12.382, 7.718, 4.197], [9.334, 0.724, 1.584], [11.123, 5.907, 5.408], [13.859, 3.731, 12.724]], "Se": [[11.407, 3.522, 5.321], [4.831, 6.805, 13.37], [3.157, 6.781, 9.46], [9.594, 5.461, 3.063], [2.589, 6.089, 5.695], [10.628, 2.348, 0.486], [1.949, 2.568, 3.78], [10.243, 7.337, 10.328], [8.032, 0.045, 13.789], [11.731, 4.349, 11.948], [12.669, 5.996, 7.445], [3.162, 9.377, 3.753], [10.934, 8.913, 2.712], [3.002, 12.861, 13.475], [5.576, 8.304, 7.022], [13.069, 12.218, 8.126], [13.803, 3.827, 1.017], [10.702, 10.741, 10.216], [4.234, 2.936, 10.556], [5.196, 4.371, 7.112], [12.908, 8.574, 13.03], [1.468, 5.213, 11.928], [10.514, 0.709, 11.128], [13.145, 2.457, 8.74], [10.414, 12.949, 2.64], [7.994, 3.32, 11.921], [4.949, 1.171, 5.147], [4.961, 12.575, 7.42], [13.834, 9.044, 5.611], [8.001, 0.9, 7.084], [2.058, 12.801, 4.999], [4.986, 10.038, 0.672], [6.767, 5.929, 0.318], [8.271, 1.615, 3.498], [8.985, 9.176, 3.97], [4.56, 12.32, 1.048], [0.046, 11.807, 11.613], [13.791, 8.705, 9.286], [0.665, 0.087, 1.628], [4.078, 12.758, 11.398], [0.842, 1.724, 11.976], [3.502, 2.827, 0.166], [13.119, 0.448, 5.128], [3.061, 6.892, 0.895], [2.555, 9.07, 11.984], [9.964, 13.882, 6.374], [6.576, 6.231, 10.132], [5.936, 6.313, 4.003], [5.606, 9.794, 10.296], [2.035, 0.952, 7.767], [9.079, 6.493, 6.569], [9.835, 9.036, 8.701], [6.739, 3.649, 13.926], [0.095, 6.752, 2.912], [7.277, 12.226, 4.586], [1.062, 10.248, 1.043], [2.408, 10.845, 8.644], [9.846, 3.743, 8.708]], "Si": [[11.847, 3.93, 7.505], [2.585, 3.252, 12.132], [9.035, 13.69, 4.285], [3.524, 10.648, 10.658], [3.051, 9.122, 1.491], [6.406, 13.7, 6.043], [9.31, 1.675, 12.822], [5.191, 7.82, 9.222], [4.849, 6.389, 5.996], [0.298, 10.87, 9.516], [3.547, 14.013, 6.4], [0.922, 0.547, 3.827], [0.653, 9.955, 12.873]]}}, "run_times": ["a learned potential's quench at 0.5 K/ps in LAMMPS, 4 melts to a run, 4 runs (400 atoms): 4,113 to 4,238 s each on 4 vCPUs (Intel Xeon).", "a learned potential's quench of 6 small cells in LAMMPS (80 atoms): 258 s on 4 vCPUs (AMD EPYC).", "r²SCAN-D3 relaxation, 6 runs (80 to 82 atoms): 198 to 570 s each on 16 vCPUs (AMD EPYC, Intel Xeon).", "r²SCAN-D3 single point, 6 runs (80 to 82 atoms): 10 to 23 s each on 16 vCPUs (AMD EPYC, Intel Xeon).", "HSE06 single point, 6 runs (80 to 82 atoms): 29 to 65 s each on 16 vCPUs (AMD EPYC, Intel Xeon)."]}